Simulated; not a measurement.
{"formula": "Ni8Au", "space_group": "I4/mmm", "property": "magnetocrystalline anisotropy and orbital moments", "method": {"name": "r²SCAN with spin–orbit coupling, in the projected form, by second variation, summed by tetrahedra, without the spins' canting", "program": "dft", "known_error": "On 20 ferromagnetic metals in our tests, given their measured structures and orders, it had the measured easy direction for 16 and the anisotropy constant within a factor of two for 10, but another order can reverse its sign. r²SCAN has no unique form for spins that can tilt. On 60 random magnets with small cells, in the DFT code but with smearing, older PAW data and coarser k-meshes, the spin–orbit part in its multicollinear form, which we trust less, differed from the projected form's by a median of 21%, and had the other sign for 6."}, "notes": ["With so heavy an element, second variation can be a third off a self-consistent result.", "The anisotropy is for 0 K, and includes the dipolar energy. We haven't tested the orbital moments against measurements.", "An element's sites are numbered as they come in the structure.", "The remaining notes are on the crystal's structure and ground state.", "r²SCAN can give a metal moments that are too large, or that the real one lacks, and can choose the wrong order."], "caution": "Some of these results are doubtful; see the notes after them.", "values": {"anisotropy_constant_MJ_per_m3": 0.074, "anisotropy_energy_meV_per_magnetic_atom": 0.0059, "easy_axis": "c", "direction_is_clear_of_the_k_point_error": false, "spin_magnetisation_T": 0.66, "orbital_moments_μB": {"spins along c": {"Ni1": 0.049, "Ni2": 0.055, "Au": 0.03}, "spins along a": {"Ni1": 0.048, "Ni2": 0.053, "Au": 0.031}}}, "structure": {"cell": {"a": 7.58, "c": 3.547}, "sites": [["Ni", "8h", 0.325, 0.325, 0], ["Ni", "8i", 0.3408, 0, 0], ["Au", "2a", 0, 0, 0]], "relaxed_in": "r²SCAN", "starting_structure": "a guess, made by putting other elements into a known structure and scaling its cell"}, "ground_state": {"method": "r²SCAN", "program": "dft", "energy_above_hull_meV_per_atom": 59, "magnetic_order": "ferromagnetic"}, "notes_on_the_results": {"notes": ["Spin–orbit coupling is added to the collinear state by second variation. In r²SCAN the spin moments within atomic spheres are Ni1 0.76, Ni2 0.82, Au 0.06 μB.", "The easy axis comes out as c. Spins at right angles to it, along a, cost 0.0059 meV per magnetic atom more, so K = 0.074 MJ/m³, to within about 0.064 from the k-points and how they are summed. K is too near its error, so which direction is easier isn't settled.", "In meV per magnetic atom, the energy along a less that along c is made of +0.0072 from spin–orbit coupling in second variation with smearing, −0.0017 from removing the smearing and +0.0005 from the dipolar fields between the atoms (without a sample's shape). Half the change in each element's spin–orbit energy is Ni +0.0099, Au −0.0021. That splits what two elements cause together equally between them, and would add up to the first part if second order were exact.", "Orbital moments are means over a site's atoms, projected on orthogonalised (Löwdin) atomic orbitals, in second variation, and positive where parallel to the atom's spin.", "The anisotropy field 2|K|/M would be 0.280 T and the hardness 0.46, but no field, magnetic hardness or energy product is given as a value, since K's sign isn't settled.", "The dipolar part is summed over the spin density of the run without spin–orbit coupling. It leaves out each atom's field on itself, taking an atom to be all the points that lie nearest to it.", "In its projected form, r²SCAN sees the spin density only along the direction that is being tested, so a tilt of the spins away from that direction has no exchange field. Symmetry lets the spins cant when they lie along some of these directions. The projected form leaves out the energy of that canting, which can exceed the whole anisotropy, and reverse its sign.", "The finest k-mesh has 10,125 points. The directions' energies are summed on it by tetrahedra, which have no smearing but converge more slowly with the k-mesh. The density, the spin and orbital moments and the elements' shares have a Gaussian smearing of 0.1 eV. The PAW data and the cutoff, of 528 eV, are the defaults of the DFT code."]}, "run_times": {"this_property": ["r²SCAN single point (9 atoms, 375 k-points, spin-polarised): 34 s on 4 vCPUs (Intel Xeon).", "NumPy and SciPy, dipolar sum over the spin density: 6 s on 4 vCPUs (Intel Xeon).", "r²SCAN single point with force-theorem magnetic anisotropy, continued from the converged state, 2 runs (9 atoms, 375 k-points, spin-polarised): 4.9 min (3,000-point k-mesh for the non-self-consistent bands) and 11 min (10,125-point k-mesh for the non-self-consistent bands) on 4 vCPUs (Intel Xeon).", "Together these used 65 vCPU-minutes."]}}